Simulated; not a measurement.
{"formula": "In2Se5", "space_group": "Cc", "property": "band gap", "method": {"name": "HSE06, without phonons or spin–orbit coupling, but for the values that name the coupling", "program": "dft", "known_error": "In our tests on 150 semiconductors to which it gave 1 to 4 eV, HSE06 missed the measured gap by 0.3 eV on average, and was up to about 1 eV too narrow in ionic ones."}, "notes": ["Coordinates of k are in the reciprocal axes of the conventional cell."], "structure": {"cell": {"a": 4.091, "b": 15.516, "c": 12.247, "beta": 93.76}, "sites": [["In", "4a", 0, -0.0025, 0], ["In", "4a", 0.0418, 0.3797, 0.1914], ["Se", "4a", 0.0438, 0.0156, 0.7234], ["Se", "4a", 0.0786, 0.311, 0.6002], ["Se", "4a", 0.405, 0.3442, 0.4496], ["Se", "4a", 0.4629, 0.2765, 0.7476], ["Se", "4a", 0.4907, 0.1058, 0.4704]], "relaxed_in": "r²SCAN+rVV10", "starting_structure": "a guess, made by putting other elements into another crystal's structure, and relaxing or resizing it with learned potentials"}, "values": {"band_gap_eV": 1.89, "gap_type": "indirect", "valence_top_at": "zone-boundary point k = (0, 1, 0)", "conduction_bottom_at": "Γ", "least_direct_gap_eV": 1.97, "least_direct_gap_at": "Γ", "band_gap_with_spin_orbit_eV": 1.88}, "ground_state": {"method": "r²SCAN+rVV10", "program": "dft", "energy_above_hull_meV_per_atom": 19, "band_gap_eV": 1.41, "magnetic_order": "none"}, "notes_on_the_results": {"notes": ["The gap with spin–orbit coupling is HSE06's, less the 0.01 eV that the coupling takes from the gap in r²SCAN on this structure.", "The remaining notes are on the crystal's structure and ground state.", "An estimate puts this formula's other structure higher. It rests on a stored DFT result in the DFT code's r²SCAN, shifted by a fit to the scale of the DFT code's r²SCAN+rVV10. Only the shift depends on a structure that a learned potential relaxed."]}, "run_times": {"this_property": ["HSE06 single point with band energies (14 atoms, 45 k-points, bands at 3 k-points): 74 s on 16 vCPUs (AMD EPYC).", "r²SCAN single point (14 atoms, 24 k-points): 18 s on 4 vCPUs (AMD EPYC).", "r²SCAN single point (14 atoms, 108 k-points): 15 s on 16 vCPUs (AMD EPYC).", "r²SCAN single point with band energies (14 atoms, 24 k-points, bands at 66 k-points): 22 s on 16 vCPUs (AMD EPYC).", "r²SCAN single point with band energies, 2 runs (14 atoms, 24 k-points): 28 s (bands at 16 k-points) and 28 s (bands at 15 k-points) on 4 vCPUs (AMD EPYC).", "r²SCAN+SOC single point with band energies (14 atoms, 24 k-points, with a search for the band edges over many further k-points): 77 s on 16 vCPUs (AMD EPYC).", "Together these used 55 vCPU-minutes.", "Of these, the runs added for a study of the band edges with spin–orbit coupling (methods run: r²SCAN, r²SCAN+SOC) used 35 vCPU-minutes.", "A calculation may also rest on runs that weren't added for it."]}}